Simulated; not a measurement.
{"title": "Ordered monolayers of R–SH (R = dodecyl) on bare Ag(111)", "method": "Plane-wave PAW DFT in VASP 6.6.1, at 0 K with no vibrations. rev-vdW-DF2 relaxed the structures, and r²SCAN+rVV10, optB88-vdW and BEEF-vdW are single points on those. The three vdW-DFs use VASP's recommended PAW datasets at 500 eV, and r²SCAN+rVV10 harder ones at 600 eV. The single points have real-space projectors, a dipole correction and on a metal a finer mesh of k-points than the relaxations. Smearing is Gaussian, of 0.15 eV on a metal and otherwise 0.03, and energies are extrapolated to none. At each density, rigid molecules with extended chains were packed from random starts, the learned potential PET-MAD-S with D3 relaxed and varied the best of those, and DFT relaxed the lowest few. The free molecule is the lowest of up to four conformers, with its chain extended.", "known_errors": "This kind of calculation missed our marks against measured monolayers, each of which was compared at its measured density, or else at the one with the lowest energy per molecule. For 33 layers the change of work function was off by 0.5 to 0.6 eV (69 to 87%, by the functional), mostly too negative, which is about as poor as guessing one value. Only 8 of those were measured from a clean face, and there rev-vdW-DF2 was off by 0.4 eV (56%). The tilts of 22 were off by 23° (109%), mostly too large. The thicknesses of 13 were off by 18%, and the densities of 18 by 19%, both mostly too small. The energies are unchecked. A second, harder search of 55 random layers found a packing over 0.1 eV lower for 3 of them, by up to 0.3 eV (16%). It moved their changes of work function, which depend strongly on the packing, by about 0.14 eV (12%) on average, and by up to 1.6 eV. Finer k-points moved 16 layers' energies by at most 0.02 eV (0.3% on average). The layer is a perfect crystal with at most three molecules in its cell, on a flat face. So small a cell can space the heads unevenly, which overstates a layer's crowding. A real layer has disordered chains, domains and pinholes, and may rebuild the face, as thiolates do on Cu, Ag and Au by binding adatoms. The search started from the stated form of the head, with acidic protons free to move, so another form may be lower. No barrier to forming the layer, or to its falling apart, was calculated. The energies leave out the entropy that a gas loses on binding, and any solvent, so they don't by themselves say which density forms. ", "face": {"name": "bare Ag(111)", "made": "The slab was cut from the bulk crystal, with 4 atomic layers. The lowest 2 are held at the bulk's places. It keeps the lattice constants of r²SCAN+rVV10, and was relaxed again in each layer's own cell."}, "molecule": {"formula": "C₁₂H₂₆S", "smiles": "SCCCCCCCCCCCC", "R": "dodecyl"}, "equation": "R–SH → RS* + ½ H₂", "notation": "* marks what is on the face, and a negative energy is downhill from the clean face and the gas. A tilt is from the face's normal, and the thickness runs from the clean face's highest atom to each molecule's highest, both other than H, and is averaged over the cell's molecules. The change of work function is that of the vacuum level over the face, against that under the slab.", "layers": [{"molecules_per_nm²": 5.56, "area_per_molecule_Å²": 18.0, "molecules_in_the_cell": 2, "k_points": "6×9", "energy_of_the_equation_per_molecule_eV": {"rev-vdW-DF2": -1.62, "r²SCAN+rVV10": -1.78, "optB88-vdW": -2.04, "BEEF-vdW": -1.01}, "energy_per_area_in_rev-vdW-DF2_eV_per_nm²": -9.0, "change_of_work_function_eV": {"rev-vdW-DF2": -0.94, "r²SCAN+rVV10": -0.85, "optB88-vdW": -0.9, "BEEF-vdW": -0.69}, "work_function_of_the_clean_slab_eV": {"rev-vdW-DF2": 4.77, "r²SCAN+rVV10": 4.53, "optB88-vdW": 4.79, "BEEF-vdW": 4.65}, "tilt_of_each_tail_degrees": [17, 16], "thickness_Å": 16.8, "gauche_bonds_within_the_cell's_tails": 0, "each_molecule's_bonds_to_the_face_Å": ["S–Ag 2.48, S–Ag 2.53, S–Ag 2.62", "S–Ag 2.51, S–Ag 2.63"], "packings_relaxed_with_the_potential": 80, "DFT's_other_packings_above_it_eV_per_molecule": [0.0, 0.12]}, {"molecules_per_nm²": 4.63, "area_per_molecule_Å²": 21.6, "molecules_in_the_cell": 1, "k_points": "10×10", "energy_of_the_equation_per_molecule_eV": {"rev-vdW-DF2": -1.64, "r²SCAN+rVV10": -1.8, "optB88-vdW": -2.07, "BEEF-vdW": -1.07}, "energy_per_area_in_rev-vdW-DF2_eV_per_nm²": -7.6, "change_of_work_function_eV": {"rev-vdW-DF2": -0.58, "r²SCAN+rVV10": -0.47, "optB88-vdW": -0.57, "BEEF-vdW": -0.35}, "work_function_of_the_clean_slab_eV": {"rev-vdW-DF2": 4.77, "r²SCAN+rVV10": 4.53, "optB88-vdW": 4.8, "BEEF-vdW": 4.65}, "tilt_of_each_tail_degrees": [37], "thickness_Å": 14.5, "gauche_bonds_within_the_cell's_tails": 0, "each_molecule's_bonds_to_the_face_Å": ["S–Ag 2.52, S–Ag 2.53"], "packings_relaxed_with_the_potential": 53, "DFT's_other_packings_above_it_eV_per_molecule": [0.01, 0.03]}, {"molecules_per_nm²": 3.97, "area_per_molecule_Å²": 25.2, "molecules_in_the_cell": 2, "k_points": "4×9", "energy_of_the_equation_per_molecule_eV": {"rev-vdW-DF2": -1.62, "r²SCAN+rVV10": -1.82, "optB88-vdW": -2.05, "BEEF-vdW": -0.98}, "energy_per_area_in_rev-vdW-DF2_eV_per_nm²": -6.5, "change_of_work_function_eV": {"rev-vdW-DF2": -0.76, "r²SCAN+rVV10": -0.69, "optB88-vdW": -0.73, "BEEF-vdW": -0.55}, "work_function_of_the_clean_slab_eV": {"rev-vdW-DF2": 4.8, "r²SCAN+rVV10": 4.55, "optB88-vdW": 4.81, "BEEF-vdW": 4.67}, "tilt_of_each_tail_degrees": [48, 48], "thickness_Å": 12.3, "gauche_bonds_within_the_cell's_tails": 0, "each_molecule's_bonds_to_the_face_Å": ["S–Ag 2.52, S–Ag 2.56, S–Ag 2.75", "S–Ag 2.51, S–Ag 2.56"], "packings_relaxed_with_the_potential": 80, "DFT's_other_packings_above_it_eV_per_molecule": [0.12, 0.13]}], "between_the_densities": {"molecules_per_nm²_with_the_lowest_energy_per_molecule": {"rev-vdW-DF2": 4.63, "r²SCAN+rVV10": 3.97, "optB88-vdW": 4.63, "BEEF-vdW": 4.63}, "one_density_is_within_0.05_eV_of_the_lowest_in_every_method": true, "energy_of_each_added_molecule_eV": {"from 3.97 to 4.63 per nm²": {"rev-vdW-DF2": -1.7, "r²SCAN+rVV10": -1.7, "optB88-vdW": -2.2, "BEEF-vdW": -1.6}, "from 4.63 to 5.56 per nm²": {"rev-vdW-DF2": -1.5, "r²SCAN+rVV10": -1.6, "optB88-vdW": -1.9, "BEEF-vdW": -0.7}}, "note": "An added molecule's energy is a small difference between two layers, which magnifies their errors several times."}, "structure_of_one_layer": {"molecules_per_nm²": 4.63, "cell_Å": [[-4.324, 2.496, 0.0], [0.0, -4.993, 0.0], [0.0, 0.0, 42.0]], "atoms_Å": ["Ag -1.44 -0.83 1.00 held", "Ag 0.00 -1.66 3.35 held", "Ag -2.87 0.01 5.72", "Ag -1.41 -0.84 8.16", "Ag -2.88 1.66 1.00 held", "Ag -1.44 0.83 3.35 held", "Ag 0.02 -0.02 5.74", "Ag -2.89 1.70 8.15", "Ag 0.00 -3.33 1.00 held", "Ag -2.88 -1.66 3.35 held", "Ag -1.45 -2.46 5.75", "Ag 0.01 -3.33 7.99", "S -6.55 -2.12 10.21", "C -5.25 -1.13 11.07", "C -5.77 -0.62 12.41", "C -4.77 0.32 13.09", "C -5.26 0.84 14.44", "C -4.28 1.80 15.11", "C -4.75 2.31 16.47", "C -3.77 3.27 17.14", "C -4.24 3.77 18.50", "C -3.25 4.72 19.17", "C -3.70 5.22 20.55", "C -2.68 6.15 21.20", "C -3.11 6.63 22.59", "H -4.97 -0.26 10.44", "H -4.35 -1.76 11.19", "H -6.00 -1.48 13.07", "H -6.72 -0.09 12.25", "H -3.80 -0.20 13.21", "H -4.57 1.17 12.41", "H -6.24 1.34 14.31", "H -5.45 -0.02 15.12", "H -3.30 1.29 15.23", "H -4.09 2.66 14.44", "H -4.94 1.44 17.14", "H -5.73 2.81 16.35", "H -3.58 4.13 16.47", "H -2.79 2.76 17.25", "H -5.22 4.28 18.39", "H -4.43 2.90 19.17", "H -3.06 5.59 18.51", "H -2.27 4.21 19.27", "H -3.88 4.35 21.21", "H -4.67 5.74 20.45", "H -2.51 7.02 20.54", "H -1.71 5.63 21.28", "H -3.25 5.78 23.28", "H -4.07 7.18 22.54", "H -2.36 7.31 23.03"]}, "run_times": ["rev-vdW-DF2 relaxation of a molecule in VASP, with the learned potential PET-MAD-S choosing the steps, 2 runs (39 atoms): 254 to 431 s each on 32 vCPUs (AMD EPYC).", "single points of a molecule in VASP, in rev-vdW-DF2, optB88-vdW, BEEF-vdW (39 atoms): 370 s on 32 vCPUs (AMD EPYC).", "single points of a molecule in VASP, in r²SCAN+rVV10 (39 atoms): 375 s on 32 vCPUs (AMD EPYC).", "rev-vdW-DF2 relaxation of a molecule in VASP, with the learned potential PET-MAD-S choosing the steps (2 atoms): 160 s on 8 vCPUs (AMD EPYC).", "single points of a molecule in VASP, in rev-vdW-DF2, optB88-vdW, BEEF-vdW (2 atoms): 206 s on 8 vCPUs (AMD EPYC).", "single points of a molecule in VASP, in r²SCAN+rVV10 (2 atoms): 183 s on 8 vCPUs (AMD EPYC).", "search over packings with the learned potential PET-MAD-S and D3, 2 runs (96 to 104 atoms): 376 to 458 s each on 32 vCPUs (AMD EPYC).", "rev-vdW-DF2 relaxation in VASP, with the learned potential PET-MAD-S choosing the steps, 7 runs (96 to 104 atoms): 1,026 to 22,639 s each on 32 vCPUs (AMD EPYC, Intel Xeon).", "rev-vdW-DF2 relaxation in VASP, with the learned potential PET-MAD-S choosing the steps, 10 runs (12 to 50 atoms): 379 to 5,633 s each on 16 vCPUs (AMD EPYC, Intel Xeon).", "single points in VASP, in rev-vdW-DF2, optB88-vdW, BEEF-vdW, 3 runs (96 to 104 atoms): 1,190 to 2,312 s each on 32 vCPUs (AMD EPYC, Intel Xeon).", "single points in VASP, in r²SCAN+rVV10, 6 runs (12 to 104 atoms): 1,378 to 5,053 s each on 32 vCPUs (AMD EPYC, Intel Xeon).", "single points in VASP, in rev-vdW-DF2, with spin, 2 runs (96 to 104 atoms): 736 to 1,000 s each on 32 vCPUs (AMD EPYC).", "single points in VASP, in rev-vdW-DF2, optB88-vdW, BEEF-vdW, 5 runs (12 to 50 atoms): 1,678 to 2,822 s each on 16 vCPUs (AMD EPYC, Intel Xeon).", "search over packings with the learned potential PET-MAD-S and D3 (50 atoms): 210 s on 16 vCPUs (AMD EPYC).", "single points in VASP, in rev-vdW-DF2, with spin (50 atoms): 926 s on 16 vCPUs (AMD EPYC)."]}